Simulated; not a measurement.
{"material": "P-43m Cu₃TaS₄(110) on R3c BiFeO₃(11-20)", "family": "junctions of semiconductors and insulators", "design": {"substrate": "BiFeO3", "film": "Cu3TaS4", "fit": 1}, "method": "One abrupt interface between two stoichiometric slabs in vacuum, at 0 K, with the film strained to the substrate. Indices are on the axes of each space group's standard setting. Each crystal was relaxed beforehand in r²SCAN+rVV10 in VASP. The learned potential PET-MAD ranked its faces and endings, and with D3 chose the arrangement, and but for magnetic metals and some other magnets set the film's thinning and inner displacements and each slab's far face, which DFT holds as they are. r²SCAN+rVV10 in our DFT code (PAW, 480 eV, dipole correction) relaxed up to 6 Å on each side of the interface, and the same atoms of each slab alone, for up to three pairs of endings. The values are those of the pair with the highest work of separation less the cost of its two cuts, which is the potential's less what the bare slabs gain in DFT. That pair's bare substrate is then looked up in a table, made once beforehand, of the slabs that this library's calculations relaxed for the same cut of that face. The lowest in the same cell and on the same k-mesh is taken, unless one on another mesh, or in a smaller cell that tiles this one, is clearly lower. Any with more paired anions is passed over. The table's slab is run as it stands, in this cell and on this k-mesh, and here it's 0.29 J/m² lower than the search's own. So the work of separation, the substrate's bare levels and the dipole are that slab's. The bare film is the search's own, and may not be its lowest. The field that carries the joined cell's band edges to the interface is still fitted with the search's own slab. Band edges are those of the unstrained bulk crystals in HSE06, plus any spin–orbit shift, lined up by the atoms' potentials in each slab's middle, and followed to the interface along any field there. The spin–orbit shifts of Cu₃TaS₄ are from r²SCAN in VASP.", "check_against_measurements": {"summary": "The valence offsets were compared with published measurements on 103 pairs, whatever face was measured, and the conduction offsets on 40, many of them derived from measured gaps. They were 0.91 and 0.93 eV off (root mean square). Half of the valence offsets were within 0.38 eV, but 19 missed by over 1 eV, and the worst by 3.9 eV. Sorted afterwards, those with a face that is said to be made neutral by a partly filled plane, or with a warning of a field, did no better than predicting no change, and those with a gap of over 6 eV were about 1.2 eV off. The work and the dipole are unchecked. About a fifth of the library was added after this comparison: most of its magnets, ordered alloys and semimetals, every crystal of over 24 atoms, and those with Pr, Nd or a noble gas.", "properties": {"valence offset": {"bar": "missed, with a mean error in a change of 0.92 eV, against a bar of 0.35 and 1.76 for predicting no change", "least_change_taken_as_resolved": "0.95 eV"}, "conduction offset": {"bar": "missed, with a mean error in a change of 0.70 eV, against a bar of 0.35 and 1.42 for predicting no change", "least_change_taken_as_resolved": "0.95 eV"}}}, "known_limit": "Our DFT code often warns that a k-mesh, which is shifted off Γ, lacks the crystal's symmetry. For 107 bulk crystals with that warning, the HSE06 gaps were within 0.1 eV of VASP's. Its effect on the slabs is untested.", "warnings": ["HSE06 can miss a magnet's gap by over 1 eV. It makes those of iron(III)'s and chromium(III)'s oxides too wide, and those of manganese(II)'s compounds too narrow.", "Nothing tests how far the two crystals would react in time, or whether this interface could be grown. Other faces, endings or oxygen contents can give very different values."], "caution": "Some of these results are doubtful; see the notes after them.", "substrate": {"formula": "BiFeO3", "space_group": "R3c", "lattice_lengths_A": [5.558, 5.558, 13.717], "face": "(11-20)", "cells_in_the_ending": 1, "outer_planes_before_relaxing": "O, O at 0.4 Å, O at 1.3 Å, Bi₂Fe₂ at 1.7 Å (the cut goes through a plane of O₂, and leaves it partly filled, with O)", "on_the_relaxed_bare_face": "each element's outermost atom lies at a depth of 0.0 Å for O, 0.5 Å for Bi and 1.2 Å for Fe", "space_group_note": "The group is that without the spins. The cell was relaxed in a magnetic order of lower symmetry.", "hse06_gap_eV": 3.37, "r2scan_rvv10_gap_without_spin_orbit_coupling_eV": 1.89, "spin_orbit_coupling_included": false, "bare_ionisation_energy_eV": 6.34, "bare_electron_affinity_eV": 2.96}, "film": {"formula": "Cu3TaS4", "space_group": "P-43m", "lattice_lengths_A": [5.448, 5.448, 5.448], "face": "(110)", "cells_in_the_ending": 1, "outer_planes_before_relaxing": "CuS, CuTaS₂ at 1.9 Å (the cut goes through a plane of Cu₂S₂, and leaves it partly filled, with CuS)", "on_the_relaxed_bare_face": "each element's outermost atom lies at a depth of 0.0 Å for S, 1.6 Å for Ta and 1.8 Å for Cu", "note": "The lattice lengths are the unstrained crystal's, and the bare levels the strained film's.", "hse06_gap_eV": 2.85, "r2scan_rvv10_gap_without_spin_orbit_coupling_eV": 2.06, "spin_orbit_coupling_included": true, "bare_ionisation_energy_eV": 7.02, "bare_electron_affinity_eV": 4.17}, "fit": "1 cell of Cu₃TaS₄(110) on 1 of BiFeO₃(11-20), with [001] along [1-10-1], in 44.0 Å² and 110 atoms; the film is strained by +2.8% and +2.0% in the plane and −1.6% along its normal", "values": {"valence_offset_eV": 0.85, "conduction_offset_eV": 0.32, "work_of_separation_J_per_m2": 0.8, "shortest_distance_across_A": 1.89, "interface_dipole_eV": 1.53, "alignment": "staggered (type II), with the lower conduction edge in BiFeO₃ and the higher valence edge in Cu₃TaS₄"}, "standard_errors": {}, "definitions": {"valence_offset_eV": "The film's valence edge less the substrate's.", "conduction_offset_eV": "The film's conduction edge less the substrate's.", "work_of_separation_J_per_m2": "The energy to part the interface into two relaxed slabs, with the film still strained.", "shortest_distance_across_A": "The shortest distance between an atom of the substrate and one of the film.", "interface_dipole_eV": "How far joining raises the film's levels against the substrate's, from where a common vacuum level puts them."}, "search": ["the learned potential PET-MAD, with D3's dispersion, relaxed 48 placings of 3 pairs of endings, and has a work of separation of 1.02 J/m² for this one, against its own bare slabs", "BiFeO₃ ends, before relaxing and in one cell of its face, in O, O at 0.4 Å, O at 1.3 Å, Bi₂Fe₂ at 1.7 Å (the cut goes through a plane of O₂, and leaves it partly filled, with O)", "Cu₃TaS₄ ends, before relaxing and in one cell of its face, in CuS, CuTaS₂ at 1.9 Å (the cut goes through a plane of Cu₂S₂, and leaves it partly filled, with CuS)", "the potential has no spin, and was given Ga in place of Fe"], "other_endings": ["with BiFeO₃ ending in O₂, O at 0.9 Å, Bi₂Fe₂ at 1.3 Å, O at 1.7 Å (the cut goes through a plane of O₃, and leaves it partly filled, with O₂), the search's own cells rank 0.14 J/m² behind in the same DFT, and that pair was taken no further", "with BiFeO₃ ending in O, O at 0.4 Å, O at 1.1 Å, Bi₂Fe₂ at 1.5 Å (the cut goes through a plane of O₃, and leaves it partly filled, with O), the search's own cells rank 0.21 J/m² behind in the same DFT, and that pair was taken no further"], "bonding": "shortest distance across 1.89 Å (Cu–O, the film's atom first); contacts within 1.17 times their covalent radii and 0.7 Å of both atoms' shortest: Cu–O 4.5 per nm² at 1.89–2.14 Å, Ta–O 2.3 per nm² at 2.08 Å, S–Fe 2.3 per nm² at 2.39 Å, S–Bi 2.3 per nm² at 2.83 Å", "magnetism": ["bulk BiFeO₃ is antiferromagnetic, with 4.0 µB on Fe, which came lowest from 6 collinear starts in VASP's r²SCAN before it was relaxed, by 89 meV for each magnetic atom; longer and non-collinear orders weren't tried, and the real crystal's may differ", "in our DFT code's spheres, which differ from VASP's, its magnetic atoms nearest the interface have 3.5 to 3.6 µB on Fe, against 3.4 to 3.6 µB on Fe at the bare face; inside the slab they have 3.7 µB on Fe", "BiFeO₃'s cells are counted as magnetic ones, and its slab's moments needn't cancel", "BiFeO₃'s edges leave out spin–orbit coupling", "with spins started as in the bulk, the joined cell has 0.0 µB, and its parts 0.0"], "moments_of_the_structures_atoms_bohr_magnetons": [0.14, -0.21, -0.03, 0.0, -0.0, 3.59, -3.48, 0.12, 0.01, 0.09, -0.07, -0.08, -0.06, 0.0, 0.0, 3.72, -3.72, 0.06, 0.08, 0.07, -0.09, -0.07, -0.06, 0.0, 0.0, 3.72, -3.74, 0.06, 0.06, 0.07, -0.06, -0.07, -0.06, -0.0, 0.0, 3.74, -3.74, 0.06, 0.07, 0.07, -0.07, -0.06, -0.06, -0.0, 0.0, 3.74, -3.73, 0.07, 0.07, 0.09, -0.05, -0.07, -0.03, 0.0, 0.0, 3.75, -3.67, 0.06, 0.06, 0.0, -0.08, -0.01, 0.01, -0.0, -0.0, 3.52, -3.63, -0.17, 0.1, -0.08, -0.0, 0.0, 0.0, 0.0, 0.0, 0.0, 0.0, 0.0, 0.0, 0.0, 0.0, 0.0, 0.0, 0.0, 0.0, 0.0, 0.0, 0.0, 0.0, 0.0, 0.0, 0.0, 0.0, 0.0, 0.0, 0.0, 0.0, 0.0, 0.0, 0.0, 0.0, 0.0, 0.01, 0.01, 0.02, 0.0, 0.0, 0.01, 0.06, -0.01], "structure": {"cell_A": [[5.586, 0.0, 0.0], [0.056, 7.88, 0.0], [0.0, 0.0, 51.84]], "symbols": "O O O Bi Bi Fe Fe O O O O O O Bi Bi Fe Fe O O O O O O Bi Bi Fe Fe O O O O O O Bi Bi Fe Fe O O O O O O Bi Bi Fe Fe O O O O O O Bi Bi Fe Fe O O O O O O Bi Bi Fe Fe O O O Cu S Cu Ta S S S Cu Cu S Cu Ta S S S Cu Cu S Cu Ta S S S Cu Cu S Cu Ta S S S Cu Cu S Cu Ta S S S Cu", "substrate_atoms": 70, "positions_from_the_learned_potential_A": [[4.06, 2.03, 6.97], [4.91, 6.39, 6.8], [0.68, 3.94, 7.44], [2.9, 3.82, 7.92], [3.66, 0.0, 7.68], [0.04, 2.31, 8.11], [0.36, 5.73, 8.12], [0.05, 0.49, 8.46], [2.01, 5.81, 9.05], [4.42, 2.89, 9.45], [1.8, 2.57, 9.33], [4.82, 5.99, 9.66], [3.38, 0.29, 10.34], [5.58, 0.07, 10.78], [5.56, 4.09, 10.92], [3.05, 6.15, 10.67], [3.07, 2.18, 10.74], [3.35, 4.31, 11.24], [4.87, 2.12, 11.92], [1.76, 6.57, 12.04], [4.55, 6.59, 12.27], [2.11, 2.11, 12.41], [0.61, 4.24, 13.15], [2.86, 3.97, 13.54], [2.83, 0.03, 13.54], [0.33, 2.19, 13.54], [0.36, 6.13, 13.54], [0.58, 0.3, 13.92], [2.14, 6.05, 14.66], [4.52, 2.65, 14.81], [1.73, 2.65, 15.05], [4.93, 6.05, 15.19], [3.37, 0.3, 15.93], [0.04, 0.03, 16.32], [0.07, 3.97, 16.32], [3.15, 6.13, 16.32], [3.13, 2.19, 16.32], [3.4, 4.24, 16.7], [4.9, 2.11, 17.44], [1.76, 6.59, 17.59], [4.55, 6.59, 17.83], [2.11, 2.11, 17.97], [0.61, 4.24, 18.71], [2.86, 3.97, 19.1], [2.83, 0.03, 19.1], [0.33, 2.19, 19.1], [0.36, 6.13, 19.1], [0.58, 0.3, 19.48], [2.14, 6.05, 20.22], [4.58, 2.63, 20.38], [1.76, 2.63, 20.6], [4.89, 5.97, 20.69], [3.39, 0.3, 21.47], [0.0, 0.2, 21.81], [5.56, 4.03, 21.74], [3.16, 6.13, 21.88], [3.03, 2.21, 22.0], [3.42, 4.22, 22.28], [4.78, 2.01, 22.99], [1.9, 6.47, 23.31], [4.66, 6.71, 23.25], [1.88, 1.77, 23.45], [0.09, 4.19, 24.42], [3.58, 4.07, 25.32], [3.03, 7.72, 24.82], [0.41, 2.33, 24.44], [0.34, 6.03, 24.47], [1.33, 6.78, 25.84], [4.64, 2.14, 25.8], [4.32, 6.08, 25.73], [0.16, 7.82, 44.62], [1.33, 1.72, 45.04], [2.67, 2.01, 43.14], [5.46, 2.07, 43.25], [4.11, 0.14, 43.09], [4.07, 3.88, 43.21], [1.18, 2.11, 41.34], [5.41, 4.05, 41.32], [5.51, 0.15, 41.25], [1.23, 6.01, 41.27], [2.68, 6.01, 39.4], [5.48, 6.01, 39.4], [4.12, 4.15, 39.4], [4.07, 0.0, 39.4], [1.24, 6.01, 37.53], [5.46, 0.1, 37.51], [5.49, 4.05, 37.5], [1.21, 2.07, 37.48], [2.65, 2.07, 35.61], [5.45, 2.07, 35.61], [4.09, 0.21, 35.61], [4.1, 3.94, 35.61], [1.21, 2.07, 33.74], [5.48, 4.04, 33.72], [5.46, 0.11, 33.71], [1.24, 6.01, 33.69], [2.68, 6.01, 31.82], [5.48, 6.01, 31.82], [4.12, 4.15, 31.81], [4.07, 0.0, 31.82], [1.25, 6.01, 29.94], [5.5, 0.13, 29.95], [5.47, 4.05, 29.9], [1.02, 2.11, 29.9], [2.69, 2.22, 28.48], [5.35, 2.05, 27.82], [3.94, 0.23, 28.31], [4.05, 4.01, 28.09], [1.69, 2.03, 26.44], [5.52, 7.26, 27.05]], "relaxed_positions_A": [[4.06, 2.03, 6.97], [4.91, 6.39, 6.8], [0.68, 3.94, 7.44], [2.9, 3.82, 7.92], [3.66, 0.0, 7.68], [0.04, 2.31, 8.11], [0.36, 5.73, 8.12], [0.05, 0.49, 8.46], [2.01, 5.81, 9.05], [4.42, 2.89, 9.45], [1.8, 2.57, 9.33], [4.82, 5.99, 9.66], [3.38, 0.29, 10.34], [5.58, 0.07, 10.78], [5.56, 4.09, 10.92], [3.05, 6.15, 10.67], [3.07, 2.18, 10.74], [3.35, 4.31, 11.24], [4.87, 2.12, 11.92], [1.76, 6.57, 12.04], [4.55, 6.59, 12.27], [2.11, 2.11, 12.41], [0.61, 4.24, 13.15], [2.86, 3.97, 13.54], [2.83, 0.03, 13.54], [0.33, 2.19, 13.54], [0.36, 6.13, 13.54], [0.58, 0.3, 13.92], [2.14, 6.05, 14.66], [4.52, 2.65, 14.81], [1.73, 2.65, 15.05], [4.93, 6.05, 15.19], [3.37, 0.3, 15.93], [0.04, 0.03, 16.32], [0.07, 3.97, 16.32], [3.15, 6.13, 16.32], [3.13, 2.19, 16.32], [3.4, 4.24, 16.7], [4.9, 2.11, 17.44], [1.76, 6.59, 17.59], [4.55, 6.59, 17.83], [2.11, 2.11, 17.97], [0.61, 4.24, 18.71], [2.86, 3.97, 19.1], [2.83, 0.03, 19.1], [0.33, 2.19, 19.1], [0.36, 6.13, 19.1], [0.58, 0.3, 19.48], [2.14, 6.05, 20.22], [4.55, 2.67, 20.39], [1.75, 2.66, 20.6], [4.9, 5.94, 20.71], [3.4, 0.3, 21.41], [-0.0, 0.2, 21.83], [5.55, 4.04, 21.75], [3.15, 6.13, 21.9], [3.03, 2.21, 22.01], [3.42, 4.24, 22.33], [4.79, 1.97, 23.01], [1.88, 6.52, 23.33], [4.66, 6.75, 23.28], [1.89, 1.78, 23.45], [0.1, 4.18, 24.42], [3.56, 4.08, 25.35], [3.05, 7.72, 24.87], [0.43, 2.32, 24.46], [0.37, 6.03, 24.5], [1.39, 6.74, 25.92], [4.61, 2.17, 25.86], [4.32, 6.08, 25.75], [0.16, 7.84, 44.66], [1.33, 1.74, 45.08], [2.67, 2.03, 43.17], [5.46, 2.1, 43.28], [4.1, 0.16, 43.12], [4.07, 3.9, 43.24], [1.18, 2.14, 41.38], [5.41, 4.08, 41.36], [5.51, 0.18, 41.29], [1.23, 6.03, 41.31], [2.68, 6.04, 39.44], [5.47, 6.03, 39.44], [4.12, 4.17, 39.43], [4.07, 0.02, 39.44], [1.24, 6.03, 37.56], [5.45, 0.12, 37.54], [5.48, 4.07, 37.54], [1.21, 2.09, 37.52], [2.65, 2.1, 35.64], [5.45, 2.09, 35.64], [4.09, 0.23, 35.64], [4.1, 3.96, 35.65], [1.21, 2.09, 33.77], [5.48, 4.06, 33.75], [5.46, 0.13, 33.74], [1.24, 6.03, 33.72], [2.68, 6.04, 31.85], [5.47, 6.03, 31.85], [4.12, 4.17, 31.85], [4.07, 0.02, 31.85], [1.24, 6.03, 29.97], [5.46, 0.15, 29.96], [5.46, 4.09, 29.91], [1.0, 2.13, 29.92], [2.68, 2.2, 28.51], [5.33, 2.04, 27.81], [3.94, 0.21, 28.29], [4.01, 4.0, 28.14], [1.7, 1.98, 26.46], [5.55, 7.25, 27.06]], "largest_force_eV_per_A": 0.07}, "notes_on_the_results": {"warnings": ["BiFeO₃'s bare levels, and so the dipole, are those of its partly filled plane, and may be far from a real surface's. So may the line-up, where the crystals hardly bond.", "Cu₃TaS₄'s bare levels, and so the dipole, are those of its partly filled plane, and may be far from a real surface's. So may the line-up, where the crystals hardly bond.", "The joined cell has rearranged, moving an atom of O in BiFeO₃ by 1.9 Å, and another search could end elsewhere.", "The crystals have begun to react or mix, and the values include that. These atoms have lost at least half of their shortest bonds to their own crystal, and are bonded to the other: 1 Cu of Cu₃TaS₄ (from S to O).", "Alone, the slab of BiFeO₃ has rearranged, moving an atom of O by 2.7 Å. Its bare levels are that slab's, and the work is measured against it.", "Alone, the slab of Cu₃TaS₄ has rearranged, moving an atom of Cu by 2.9 Å. Its bare levels are that slab's, and the work is measured against it.", "The method joins the film to the table's slab again only where under 0.5 J/m² of work is left, so this joined cell is the search's own, and may not be the lowest. A lower one would have a higher work, and could have another line-up and dipole.", "The comparison with measurements had each search's own bare slabs and joined cell, so it doesn't test a work that is found this way."]}, "run_times": ["structure search with the learned potential PET-MAD and D3 (110 atoms): 543 s on 16 vCPUs (Intel Xeon).", "r²SCAN+rVV10 potentials and edges of a bulk crystal in our DFT code, 2 runs (8 to 10 atoms): 9 to 40 s each on 16 vCPUs (AMD EPYC).", "HSE06 band edges of a bulk crystal in our DFT code, 2 runs (8 to 10 atoms): 15 to 28 s each on 16 vCPUs (AMD EPYC).", "r²SCAN+rVV10 relaxation of a slab in our DFT code, 7 runs (40 to 110 atoms): 27 to 1,294 s each on 16 vCPUs (AMD EPYC).", "r²SCAN+rVV10 single point of a slab in our DFT code, 7 runs (40 to 110 atoms): 41 to 926 s each on 16 vCPUs (AMD EPYC, Intel Xeon).", "r²SCAN+rVV10 single point of the table's slab in our DFT code (70 atoms): 164 s on 16 vCPUs (Intel Xeon).", "HSE06 band edges of BiFeO₃, at listed points and over the zone, in our DFT code (10 atoms): 37 s on 16 vCPUs (Intel Xeon).", "HSE06 band edges of Cu₃TaS₄, at listed points and over the zone, in our DFT code (8 atoms): 20 s on 16 vCPUs (AMD EPYC)."]}